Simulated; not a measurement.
{"series": "Guests on Ga's site in Ga3AlAs4 (P-43m)", "what_changes": "the guest", "about": "These values are gathered from the members' own records, and the series may have further members that aren't given here. A pair of members is compared in the methods that have both. The methods disagree on it if two put it in opposite orders, each by more than any stated margin, and it's otherwise too close to tell if one is within that margin. Signs are counted likewise. A percentage is null where the mean size is within the margin. Agreement between methods doesn't show that they're right.", "quantities": [{"quantity": "the donor level, at which it stops being positive, in eV below the conduction-band bottom", "methods_and_checks": ["Each member is one guest atom in a supercell at one k-point, corrected for the cell's size, and usually by a larger cell in r²SCAN, which in narrow gaps has four. With VASP its structures were searched for in PBEsol and relaxed in r²SCAN, with rVV10 where that is named. The hybrids HSE06 and DD-RSH-CAM, in our DFT code, start mainly from those and from each other's, and r²SCAN's levels are set against HSE06's band edges, so the three aren't independent. Spin–orbit coupling is left out. Where an element has several sites, members may be on different ones. A value that isn't settled is left out, and the members' own records have further doubts. On 104 measured levels r²SCAN was 14% of the gap off on average, which passed our mark. It missed on 3d metals on a site and in Ge. On 105 measured levels HSE06 was 13% of the gap off on average, which passed our mark. It missed on 3d metals on a site, on interstitials and in Ge. On 98 measured levels DD-RSH-CAM was 16% of the gap off on average, which passed our mark. It missed on 3d metals on a site, on interstitials, in Ge, on single acceptors, on interstitial hydrogen and on 3d metals. The tests of the method as it's run here weren't blind: the calculation, and our rules for which values count, were refined after results on those cases had been seen, though nothing was fitted to them. In earlier blind tests against measurement, all three passed our mark on hydrogen and missed it on single donors, and r²SCAN passed it on 3d metals and missed it on single acceptors. A level in the gap is never negative, so the tally of signs says nothing here."], "members": [{"member": "Li", "note": "None was found in each method."}, {"member": "Be", "note": "None was found in each method."}, {"member": "B", "note": "None was found in each method."}, {"member": "C", "r²SCAN": 0.61, "HSE06": 0.45, "DD-RSH-CAM": 0.71}, {"member": "Na", "note": "None was found in each method."}, {"member": "Mg", "note": "None was found in each method."}, {"member": "Si", "note": "A hydrogen-like model gives it in r²SCAN and HSE06. A spread carrier makes it less sure in DD-RSH-CAM.", "r²SCAN": 0.01, "HSE06": 0.0, "DD-RSH-CAM": 0.03}, {"member": "P", "r²SCAN": 0.68, "HSE06": 0.6, "DD-RSH-CAM": 0.79}, {"member": "K", "r²SCAN": 1.48, "HSE06": 1.4, "DD-RSH-CAM": 1.54}, {"member": "Ca", "note": "None was found in each method."}, {"member": "Sc", "note": "None was found in each method."}, {"member": "Ti", "r²SCAN": 1.03, "HSE06": 1.32, "DD-RSH-CAM": 1.67}, {"member": "V", "note": "None was found in each method."}, {"member": "Cr", "r²SCAN": 1.3, "HSE06": 1.52, "DD-RSH-CAM": 1.89}, {"member": "Mn", "note": "None was found in r²SCAN and HSE06. None is counted, though there may be one, in DD-RSH-CAM. It has no larger supercell."}, {"member": "Fe", "note": "None was found in each method."}, {"member": "Co", "note": "None was found in r²SCAN. None is counted, though there may be one, in HSE06 and DD-RSH-CAM. It has no larger supercell."}, {"member": "Ni", "note": "None was found in each method."}, {"member": "Cu", "note": "None was found in each method."}, {"member": "Zn", "note": "None was found in each method."}, {"member": "Ge", "note": "A hydrogen-like model gives it in r²SCAN. A spread carrier makes it less sure in HSE06 and DD-RSH-CAM.", "r²SCAN": 0.01, "HSE06": 0.02, "DD-RSH-CAM": 0.18}, {"member": "Sr", "note": "None is counted, though there may be one, in each method."}, {"member": "Y", "note": "None was found in each method."}, {"member": "Nb", "r²SCAN": 1.22, "HSE06": 1.26, "DD-RSH-CAM": 1.49}, {"member": "Mo", "r²SCAN": 0.76, "HSE06": 0.82, "DD-RSH-CAM": 0.95}, {"member": "Ru", "r²SCAN": 0.88, "HSE06": 0.96, "DD-RSH-CAM": 1.18}, {"member": "Rh", "r²SCAN": 1.19, "HSE06": 1.27, "DD-RSH-CAM": 1.51}, {"member": "Pd", "r²SCAN": 1.34, "HSE06": 1.44, "DD-RSH-CAM": 1.63}, {"member": "Ag", "note": "None was found in r²SCAN and HSE06.", "DD-RSH-CAM": 1.89}, {"member": "Cd", "note": "None was found in each method."}, {"member": "In", "note": "None was found in each method."}, {"member": "Sn", "note": "A hydrogen-like model gives it in r²SCAN and HSE06. A spread carrier makes it less sure in DD-RSH-CAM.", "r²SCAN": 0.01, "HSE06": 0.0, "DD-RSH-CAM": 0.02}, {"member": "Sb", "r²SCAN": 0.54, "HSE06": 0.47, "DD-RSH-CAM": 0.64}, {"member": "Ba", "r²SCAN": 1.44, "HSE06": 1.45, "DD-RSH-CAM": 1.61}, {"member": "La", "note": "None was found in each method."}, {"member": "Ce", "note": "None was found in HSE06.", "r²SCAN": 1.41, "DD-RSH-CAM": 1.86}, {"member": "Gd", "note": "None was found in each method. Its 4f electrons are held in the core."}, {"member": "Er", "note": "None was found in each method. Its 4f electrons are held in the core."}, {"member": "Hf", "r²SCAN": 0.34, "HSE06": 0.32, "DD-RSH-CAM": 0.49}, {"member": "Ta", "r²SCAN": 0.95, "HSE06": 0.95, "DD-RSH-CAM": 1.17}, {"member": "W", "r²SCAN": 0.69, "HSE06": 0.69, "DD-RSH-CAM": 0.83}, {"member": "Re", "r²SCAN": 1.2, "HSE06": 1.24, "DD-RSH-CAM": 1.44}, {"member": "Pt", "r²SCAN": 1.33, "HSE06": 1.38, "DD-RSH-CAM": 1.56}, {"member": "Au", "note": "None was found in each method. It has no larger supercell."}, {"member": "Pb", "r²SCAN": 0.44, "HSE06": 0.32, "DD-RSH-CAM": 0.46}, {"member": "Bi", "r²SCAN": 0.88, "HSE06": 0.82, "DD-RSH-CAM": 0.97}], "agreement": {"margin": 0.05, "all methods": {"on_each_member's_sign": {"agree": 20, "disagree": 0, "too_close_to_tell": 3}, "on_each_pair's_order": {"agree": 218, "disagree": 10, "too_close_to_tell": 25}}, "r²SCAN against DD-RSH-CAM": {"on_each_member's_sign": {"agree": 20, "disagree": 0, "too_close_to_tell": 3}, "on_each_pair's_order": {"agree": 219, "disagree": 10, "too_close_to_tell": 24}, "mean_difference": -0.212, "mean_absolute_difference_as_percent_of_the_mean_size": 19.8, "mean_absolute_difference_in_changes_between_members_as_percent_of_their_mean_size": 27.0}, "HSE06 against DD-RSH-CAM": {"on_each_member's_sign": {"agree": 19, "disagree": 0, "too_close_to_tell": 3}, "on_each_pair's_order": {"agree": 207, "disagree": 3, "too_close_to_tell": 21}, "mean_difference": -0.185, "mean_absolute_difference_as_percent_of_the_mean_size": 17.8, "mean_absolute_difference_in_changes_between_members_as_percent_of_their_mean_size": 13.4}}}, {"quantity": "the acceptor level, at which it turns negative, in eV above the valence-band top", "methods_and_checks": ["Each member is one guest atom in a supercell at one k-point, corrected for the cell's size, and usually by a larger cell in r²SCAN, which in narrow gaps has four. With VASP its structures were searched for in PBEsol and relaxed in r²SCAN, with rVV10 where that is named. The hybrids HSE06 and DD-RSH-CAM, in our DFT code, start mainly from those and from each other's, and r²SCAN's levels are set against HSE06's band edges, so the three aren't independent. Spin–orbit coupling is left out. Where an element has several sites, members may be on different ones. A value that isn't settled is left out, and the members' own records have further doubts. On 104 measured levels r²SCAN was 14% of the gap off on average, which passed our mark. It missed on 3d metals on a site and in Ge. On 105 measured levels HSE06 was 13% of the gap off on average, which passed our mark. It missed on 3d metals on a site, on interstitials and in Ge. On 98 measured levels DD-RSH-CAM was 16% of the gap off on average, which passed our mark. It missed on 3d metals on a site, on interstitials, in Ge, on single acceptors, on interstitial hydrogen and on 3d metals. The tests of the method as it's run here weren't blind: the calculation, and our rules for which values count, were refined after results on those cases had been seen, though nothing was fitted to them. In earlier blind tests against measurement, all three passed our mark on hydrogen and missed it on single donors, and r²SCAN passed it on 3d metals and missed it on single acceptors. A level in the gap is never negative, so the tally of signs says nothing here."], "members": [{"member": "Li", "note": "It is probably shallower than is given in r²SCAN. A spread carrier makes it less sure in HSE06 and DD-RSH-CAM.", "r²SCAN": 0.04, "HSE06": 0.15, "DD-RSH-CAM": 0.21}, {"member": "Be", "note": "A hydrogen-like model gives it in each method.", "r²SCAN": 0.04, "HSE06": 0.04, "DD-RSH-CAM": 0.04}, {"member": "B", "note": "None was found in each method."}, {"member": "C", "r²SCAN": 1.38, "HSE06": 1.37, "DD-RSH-CAM": 1.5}, {"member": "Na", "r²SCAN": 0.37, "HSE06": 0.35, "DD-RSH-CAM": 0.4}, {"member": "Mg", "note": "A hydrogen-like model gives it in each method.", "r²SCAN": 0.04, "HSE06": 0.04, "DD-RSH-CAM": 0.04}, {"member": "Si", "note": "None was found in each method."}, {"member": "P", "r²SCAN": 1.57, "HSE06": 1.57, "DD-RSH-CAM": 1.64}, {"member": "K", "r²SCAN": 0.57, "HSE06": 0.63, "DD-RSH-CAM": 0.66}, {"member": "Ca", "r²SCAN": 0.22, "HSE06": 0.18, "DD-RSH-CAM": 0.26}, {"member": "Sc", "note": "None was found in each method."}, {"member": "Ti", "r²SCAN": 1.36, "HSE06": 1.32, "DD-RSH-CAM": 1.28}, {"member": "V", "r²SCAN": 1.45, "HSE06": 1.33, "DD-RSH-CAM": 1.21}, {"member": "Cr", "r²SCAN": 0.9, "HSE06": 0.68, "DD-RSH-CAM": 0.46}, {"member": "Mn", "note": "It isn't settled in DD-RSH-CAM. It has no larger supercell.", "r²SCAN": 0.2, "HSE06": 0.0}, {"member": "Fe", "r²SCAN": 0.78, "HSE06": 0.45, "DD-RSH-CAM": 0.49}, {"member": "Co", "note": "It isn't settled in HSE06 and DD-RSH-CAM. It has no larger supercell.", "r²SCAN": 0.11}, {"member": "Ni", "note": "A spread carrier makes it less sure in DD-RSH-CAM.", "r²SCAN": 0.56, "HSE06": 0.2, "DD-RSH-CAM": 0.03}, {"member": "Cu", "note": "A spread carrier makes it less sure in HSE06 and DD-RSH-CAM. It isn't settled in r²SCAN.", "HSE06": 0.28, "DD-RSH-CAM": 0.04}, {"member": "Zn", "note": "A hydrogen-like model gives it in each method.", "r²SCAN": 0.04, "HSE06": 0.04, "DD-RSH-CAM": 0.04}, {"member": "Ge", "note": "A spread carrier makes it less sure in DD-RSH-CAM. None was found in r²SCAN and HSE06.", "DD-RSH-CAM": 1.84}, {"member": "Sr", "note": "It rests on a trapped carrier's orbital in r²SCAN.", "r²SCAN": 0.52, "HSE06": 0.45, "DD-RSH-CAM": 0.52}, {"member": "Y", "note": "None was found in each method."}, {"member": "Nb", "note": "None was found in each method."}, {"member": "Mo", "r²SCAN": 1.44, "HSE06": 1.47, "DD-RSH-CAM": 1.46}, {"member": "Ru", "r²SCAN": 1.2, "HSE06": 1.14, "DD-RSH-CAM": 1.11}, {"member": "Rh", "r²SCAN": 0.85, "HSE06": 0.77, "DD-RSH-CAM": 0.69}, {"member": "Pd", "r²SCAN": 0.69, "HSE06": 0.64, "DD-RSH-CAM": 0.66}, {"member": "Ag", "r²SCAN": 0.42, "HSE06": 0.38, "DD-RSH-CAM": 0.43}, {"member": "Cd", "note": "A hydrogen-like model gives it in each method.", "r²SCAN": 0.04, "HSE06": 0.04, "DD-RSH-CAM": 0.04}, {"member": "In", "note": "None was found in each method."}, {"member": "Sn", "note": "None was found in each method."}, {"member": "Sb", "note": "None was found in r²SCAN and HSE06.", "DD-RSH-CAM": 1.81}, {"member": "Ba", "r²SCAN": 0.74, "HSE06": 0.66, "DD-RSH-CAM": 0.74}, {"member": "La", "note": "None was found in each method."}, {"member": "Ce", "note": "None was found in HSE06 and DD-RSH-CAM. None is counted, though there may be one, in r²SCAN."}, {"member": "Gd", "note": "None was found in each method. Its 4f electrons are held in the core."}, {"member": "Er", "note": "None was found in each method. Its 4f electrons are held in the core."}, {"member": "Hf", "note": "None was found in each method."}, {"member": "Ta", "note": "None was found in each method."}, {"member": "W", "r²SCAN": 1.51, "HSE06": 1.58, "DD-RSH-CAM": 1.6}, {"member": "Re", "r²SCAN": 1.63, "HSE06": 1.65, "DD-RSH-CAM": 1.7}, {"member": "Pt", "r²SCAN": 0.81, "HSE06": 0.8, "DD-RSH-CAM": 0.83}, {"member": "Au", "note": "It has no larger supercell.", "r²SCAN": 0.44, "HSE06": 0.4, "DD-RSH-CAM": 0.44}, {"member": "Pb", "r²SCAN": 1.65, "HSE06": 1.67, "DD-RSH-CAM": 1.71}, {"member": "Bi", "note": "None was found in each method."}], "agreement": {"margin": 0.05, "all methods": {"on_each_member's_sign": {"agree": 21, "disagree": 0, "too_close_to_tell": 8}, "on_each_pair's_order": {"agree": 336, "disagree": 17, "too_close_to_tell": 52}}, "r²SCAN against DD-RSH-CAM": {"on_each_member's_sign": {"agree": 21, "disagree": 0, "too_close_to_tell": 6}, "on_each_pair's_order": {"agree": 297, "disagree": 14, "too_close_to_tell": 40}, "mean_difference": 0.0396, "mean_absolute_difference_as_percent_of_the_mean_size": 13.1, "mean_absolute_difference_in_changes_between_members_as_percent_of_their_mean_size": 24.4}, "HSE06 against DD-RSH-CAM": {"on_each_member's_sign": {"agree": 22, "disagree": 0, "too_close_to_tell": 6}, "on_each_pair's_order": {"agree": 332, "disagree": 3, "too_close_to_tell": 43}, "mean_difference": 0.00179, "mean_absolute_difference_as_percent_of_the_mean_size": 8.7, "mean_absolute_difference_in_changes_between_members_as_percent_of_their_mean_size": 14.0}}}, {"quantity": "formation energy from the elements at 0 K, with the Fermi level in mid-gap, in eV", "methods_and_checks": ["The guest comes from its element at 0 K, and any atom that it replaces returns to its own, so no compound limits their chemical potentials. The Fermi level is in the middle of HSE06's gap, and each method has its own lowest charge there. The elements have r²SCAN's structures and magnetic orders in each method, but for weak moments and moves worth under 0.05 eV, and any change that r²SCAN found in a larger supercell is added in each. Unless it's noted otherwise, the r²SCAN and rev-vdW-DF2 values are VASP's, shifted by our DFT code's difference from it on single points in r²SCAN. The HSE06 value comes from the same code and supercells as its levels, with no dispersion forces. The rev-vdW-DF2 value comes from single points in VASP on r²SCAN's structures and spins, at each charge within 0.5 eV of the lowest in r²SCAN. HSE06's and rev-vdW-DF2's formation energies haven't been checked against measurements."], "members": [{"member": "Li", "r²SCAN": 0.69, "HSE06": 0.89, "rev-vdW-DF2": 0.52}, {"member": "Be", "r²SCAN": 0.33, "HSE06": 0.36, "rev-vdW-DF2": 0.07}, {"member": "B", "r²SCAN": 1.75, "HSE06": 1.72, "rev-vdW-DF2": 1.36}, {"member": "C", "r²SCAN": 4.98, "HSE06": 4.95, "rev-vdW-DF2": 4.28}, {"member": "Na", "r²SCAN": 1.93, "HSE06": 2.25, "rev-vdW-DF2": 1.96}, {"member": "Mg", "r²SCAN": -0.1, "HSE06": 0.07, "rev-vdW-DF2": -0.05}, {"member": "Si", "r²SCAN": 1.05, "HSE06": 1.0, "rev-vdW-DF2": 0.88}, {"member": "P", "r²SCAN": 2.73, "HSE06": 2.76, "rev-vdW-DF2": 2.36}, {"member": "K", "note": "The charge in mid-gap is −1 in r²SCAN, −2 in HSE06, −2 in rev-vdW-DF2.", "r²SCAN": 3.13, "HSE06": 3.47, "rev-vdW-DF2": 2.88}, {"member": "Ca", "r²SCAN": 0.16, "HSE06": 0.42, "rev-vdW-DF2": 0.3}, {"member": "Sc", "note": "HSE06's value rests on elemental Sc, and a hybrid is poorly suited to a metal with partly filled d bands.", "r²SCAN": -0.71, "HSE06": -0.66, "rev-vdW-DF2": -0.46}, {"member": "Ti", "note": "HSE06's value rests on elemental Ti, and a hybrid is poorly suited to a metal with partly filled d bands.", "r²SCAN": 0.43, "HSE06": 0.28, "rev-vdW-DF2": 0.74}, {"member": "V", "note": "HSE06's value rests on elemental V, and a hybrid is poorly suited to a metal with partly filled d bands.", "r²SCAN": 0.77, "HSE06": 0.27, "rev-vdW-DF2": 1.32}, {"member": "Cr", "note": "The charge in mid-gap is 0 in r²SCAN, −1 in HSE06, 0 in rev-vdW-DF2. HSE06's value rests on elemental Cr, and a hybrid is poorly suited to a magnetic metal.", "r²SCAN": 1.54, "HSE06": 1.35, "rev-vdW-DF2": 1.83}, {"member": "Mn", "note": "HSE06's value rests on elemental Mn, and a hybrid is poorly suited to a magnetic metal. It has no larger supercell.", "r²SCAN": 0.46, "HSE06": -0.02, "rev-vdW-DF2": 1.15}, {"member": "Fe", "note": "HSE06's value rests on elemental Fe, and a hybrid is poorly suited to a magnetic metal.", "r²SCAN": 1.56, "HSE06": 0.93, "rev-vdW-DF2": 1.79}, {"member": "Co", "note": "It has no larger supercell.", "r²SCAN": 1.39, "rev-vdW-DF2": 1.7}, {"member": "Ni", "note": "HSE06's value rests on elemental Ni, and a hybrid is poorly suited to a magnetic metal.", "r²SCAN": 1.52, "HSE06": 1.06, "rev-vdW-DF2": 1.57}, {"member": "Cu", "note": "The charge in mid-gap is −1 in r²SCAN, −2 in HSE06.", "r²SCAN": 1.65, "HSE06": 1.69}, {"member": "Zn", "r²SCAN": 0.3, "HSE06": 0.36, "rev-vdW-DF2": 0.26}, {"member": "Ge", "r²SCAN": 1.19, "HSE06": 1.13, "rev-vdW-DF2": 1.0}, {"member": "Sr", "r²SCAN": 0.92, "HSE06": 1.15, "rev-vdW-DF2": 0.97}, {"member": "Y", "note": "HSE06's value rests on elemental Y, and a hybrid is poorly suited to a metal with partly filled d bands.", "r²SCAN": -0.48, "HSE06": -0.39, "rev-vdW-DF2": -0.15}, {"member": "Nb", "note": "HSE06's value rests on elemental Nb, and a hybrid is poorly suited to a metal with partly filled d bands.", "r²SCAN": 1.71, "HSE06": 1.74, "rev-vdW-DF2": 2.19}, {"member": "Mo", "note": "The charge in mid-gap is +1 in r²SCAN, +1 in HSE06, 0 in rev-vdW-DF2. HSE06's value rests on elemental Mo, and a hybrid is poorly suited to a metal with partly filled d bands.", "r²SCAN": 2.68, "HSE06": 2.79, "rev-vdW-DF2": 2.95}, {"member": "Ru", "note": "The charge in mid-gap is 0 in r²SCAN, 0 in HSE06, +1 in rev-vdW-DF2. HSE06's value rests on elemental Ru, and a hybrid is poorly suited to a metal with partly filled d bands.", "r²SCAN": 2.39, "HSE06": 2.16, "rev-vdW-DF2": 2.42}, {"member": "Rh", "note": "The charge in mid-gap is 0 in r²SCAN, −1 in HSE06, 0 in rev-vdW-DF2. HSE06's value rests on elemental Rh, and a hybrid is poorly suited to a metal with partly filled d bands.", "r²SCAN": 1.99, "HSE06": 1.67, "rev-vdW-DF2": 1.95}, {"member": "Pd", "note": "HSE06's value rests on elemental Pd, and a hybrid is poorly suited to a metal with partly filled d bands.", "r²SCAN": 2.06, "HSE06": 1.9, "rev-vdW-DF2": 1.92}, {"member": "Ag", "note": "The charge in mid-gap is −2 in r²SCAN, −2 in HSE06, −1 in rev-vdW-DF2.", "r²SCAN": 2.27, "HSE06": 2.33, "rev-vdW-DF2": 2.09}, {"member": "Cd", "r²SCAN": 0.81, "HSE06": 0.93, "rev-vdW-DF2": 0.88}, {"member": "In", "r²SCAN": 0.28, "HSE06": 0.38, "rev-vdW-DF2": 0.49}, {"member": "Sn", "r²SCAN": 1.05, "HSE06": 1.04, "rev-vdW-DF2": 1.01}, {"member": "Sb", "r²SCAN": 2.53, "HSE06": 2.58, "rev-vdW-DF2": 2.38}, {"member": "Ba", "r²SCAN": 1.48, "HSE06": 1.68, "rev-vdW-DF2": 1.42}, {"member": "La", "note": "HSE06's value rests on elemental La, and a hybrid is poorly suited to a metal with partly filled d bands.", "r²SCAN": 0.07, "HSE06": 0.16, "rev-vdW-DF2": 0.44}, {"member": "Ce", "note": "HSE06's value rests on elemental Ce, and a hybrid is poorly suited to a metal with partly filled d bands.", "r²SCAN": 0.23, "HSE06": -0.47, "rev-vdW-DF2": 0.81}, {"member": "Gd", "note": "The 4f electrons of Gd are held in the core, in the metal too, which may move all these values alike by some tenths of an eV. Its 4f electrons are held in the core.", "r²SCAN": -0.36, "HSE06": -0.25, "rev-vdW-DF2": 0.04}, {"member": "Er", "note": "The 4f electrons of Er are held in the core, in the metal too, which may move all these values alike by some tenths of an eV. Its 4f electrons are held in the core.", "r²SCAN": -0.5, "HSE06": -0.37, "rev-vdW-DF2": -0.1}, {"member": "Hf", "note": "HSE06's value rests on elemental Hf, and a hybrid is poorly suited to a metal with partly filled d bands.", "r²SCAN": 0.6, "HSE06": 0.71, "rev-vdW-DF2": 0.86}, {"member": "Ta", "note": "The charge in mid-gap is 0 in r²SCAN, 0 in HSE06, +1 in rev-vdW-DF2. HSE06's value rests on elemental Ta, and a hybrid is poorly suited to a metal with partly filled d bands.", "r²SCAN": 2.32, "HSE06": 2.4, "rev-vdW-DF2": 2.67}, {"member": "W", "note": "HSE06's value rests on elemental W, and a hybrid is poorly suited to a metal with partly filled d bands.", "r²SCAN": 3.47, "HSE06": 3.64, "rev-vdW-DF2": 3.66}, {"member": "Re", "note": "HSE06's value rests on elemental Re, and a hybrid is poorly suited to a metal with partly filled d bands.", "r²SCAN": 3.28, "HSE06": 3.29, "rev-vdW-DF2": 3.35}, {"member": "Pt", "note": "The charge in mid-gap is −1 in r²SCAN, −1 in HSE06, 0 in rev-vdW-DF2. HSE06's value rests on elemental Pt, and a hybrid is poorly suited to a metal with partly filled d bands.", "r²SCAN": 2.04, "HSE06": 1.94, "rev-vdW-DF2": 1.9}, {"member": "Au", "note": "The charge in mid-gap is −1 in r²SCAN, −2 in HSE06, −1 in rev-vdW-DF2. It has no larger supercell.", "r²SCAN": 2.24, "HSE06": 2.31, "rev-vdW-DF2": 2.07}, {"member": "Pb", "r²SCAN": 1.7, "HSE06": 1.77, "rev-vdW-DF2": 1.79}, {"member": "Bi", "note": "The charge in mid-gap is 0 in r²SCAN, +1 in HSE06, 0 in rev-vdW-DF2.", "r²SCAN": 2.52, "HSE06": 2.64, "rev-vdW-DF2": 2.38}], "agreement": {"margin": 0.1, "all methods": {"on_each_member's_sign": {"agree": 39, "disagree": 1, "too_close_to_tell": 6}, "on_each_pair's_order": {"agree": 882, "disagree": 64, "too_close_to_tell": 88}}, "HSE06 against r²SCAN": {"on_each_member's_sign": {"agree": 41, "disagree": 1, "too_close_to_tell": 3}, "on_each_pair's_order": {"agree": 895, "disagree": 22, "too_close_to_tell": 73}, "mean_difference": -0.0144, "mean_absolute_difference_as_percent_of_the_mean_size": 11.3, "mean_absolute_difference_in_changes_between_members_as_percent_of_their_mean_size": 17.9}, "rev-vdW-DF2 against r²SCAN": {"on_each_member's_sign": {"agree": 40, "disagree": 0, "too_close_to_tell": 5}, "on_each_pair's_order": {"agree": 888, "disagree": 29, "too_close_to_tell": 73}, "mean_difference": 0.0767, "mean_absolute_difference_as_percent_of_the_mean_size": 16.0, "mean_absolute_difference_in_changes_between_members_as_percent_of_their_mean_size": 23.7}}}, {"quantity": "its charge with the Fermi level in mid-gap", "methods_and_checks": ["Each member is one guest atom in a supercell at one k-point, corrected for the cell's size, and usually by a larger cell in r²SCAN, which in narrow gaps has four. With VASP its structures were searched for in PBEsol and relaxed in r²SCAN, with rVV10 where that is named. The hybrids HSE06 and DD-RSH-CAM, in our DFT code, start mainly from those and from each other's, and r²SCAN's levels are set against HSE06's band edges, so the three aren't independent. Spin–orbit coupling is left out. Where an element has several sites, members may be on different ones. A value that isn't settled is left out, and the members' own records have further doubts. On 104 measured levels r²SCAN was 14% of the gap off on average, which passed our mark. It missed on 3d metals on a site and in Ge. On 105 measured levels HSE06 was 13% of the gap off on average, which passed our mark. It missed on 3d metals on a site, on interstitials and in Ge. On 98 measured levels DD-RSH-CAM was 16% of the gap off on average, which passed our mark. It missed on 3d metals on a site, on interstitials, in Ge, on single acceptors, on interstitial hydrogen and on 3d metals. The tests of the method as it's run here weren't blind: the calculation, and our rules for which values count, were refined after results on those cases had been seen, though nothing was fitted to them. In earlier blind tests against measurement, all three passed our mark on hydrogen and missed it on single donors, and r²SCAN passed it on 3d metals and missed it on single acceptors. In the tallies, a charge of 0 or two equal charges count as too close to tell."], "members": [{"member": "Li", "r²SCAN": -2.0, "HSE06": -2.0, "DD-RSH-CAM": -2.0}, {"member": "Be", "r²SCAN": -1.0, "HSE06": -1.0, "DD-RSH-CAM": -1.0}, {"member": "B", "r²SCAN": 0.0, "HSE06": 0.0, "DD-RSH-CAM": 0.0}, {"member": "C", "r²SCAN": 1.0, "HSE06": 1.0, "DD-RSH-CAM": 1.0}, {"member": "Na", "r²SCAN": -2.0, "HSE06": -2.0, "DD-RSH-CAM": -2.0}, {"member": "Mg", "r²SCAN": -1.0, "HSE06": -1.0, "DD-RSH-CAM": -1.0}, {"member": "Si", "r²SCAN": 1.0, "HSE06": 1.0, "DD-RSH-CAM": 1.0}, {"member": "P", "r²SCAN": 1.0, "HSE06": 1.0, "DD-RSH-CAM": 1.0}, {"member": "K", "r²SCAN": -1.0, "HSE06": -2.0, "DD-RSH-CAM": -2.0}, {"member": "Ca", "r²SCAN": -1.0, "HSE06": -1.0, "DD-RSH-CAM": -1.0}, {"member": "Sc", "r²SCAN": 0.0, "HSE06": 0.0, "DD-RSH-CAM": 0.0}, {"member": "Ti", "r²SCAN": 0.0, "HSE06": 0.0, "DD-RSH-CAM": 0.0}, {"member": "V", "r²SCAN": 0.0, "HSE06": 0.0, "DD-RSH-CAM": 0.0}, {"member": "Cr", "r²SCAN": 0.0, "HSE06": -1.0, "DD-RSH-CAM": -1.0}, {"member": "Mn", "note": "It has no larger supercell.", "r²SCAN": -1.0, "HSE06": -1.0}, {"member": "Fe", "r²SCAN": -1.0, "HSE06": -1.0, "DD-RSH-CAM": -1.0}, {"member": "Co", "note": "It has no larger supercell.", "r²SCAN": -1.0}, {"member": "Ni", "r²SCAN": -1.0, "HSE06": -1.0, "DD-RSH-CAM": -1.0}, {"member": "Cu", "r²SCAN": -1.0, "HSE06": -2.0, "DD-RSH-CAM": -1.0}, {"member": "Zn", "r²SCAN": -1.0, "HSE06": -1.0, "DD-RSH-CAM": -1.0}, {"member": "Ge", "r²SCAN": 1.0, "HSE06": 1.0, "DD-RSH-CAM": 1.0}, {"member": "Sr", "r²SCAN": -1.0, "HSE06": -1.0, "DD-RSH-CAM": -1.0}, {"member": "Y", "r²SCAN": 0.0, "HSE06": 0.0, "DD-RSH-CAM": 0.0}, {"member": "Nb", "r²SCAN": 0.0, "HSE06": 0.0, "DD-RSH-CAM": 0.0}, {"member": "Mo", "r²SCAN": 1.0, "HSE06": 1.0, "DD-RSH-CAM": 0.0}, {"member": "Ru", "r²SCAN": 0.0, "HSE06": 0.0, "DD-RSH-CAM": 0.0}, {"member": "Rh", "r²SCAN": 0.0, "HSE06": -1.0, "DD-RSH-CAM": -1.0}, {"member": "Pd", "r²SCAN": -1.0, "HSE06": -1.0, "DD-RSH-CAM": -1.0}, {"member": "Ag", "r²SCAN": -2.0, "HSE06": -2.0, "DD-RSH-CAM": -2.0}, {"member": "Cd", "r²SCAN": -1.0, "HSE06": -1.0, "DD-RSH-CAM": -1.0}, {"member": "In", "r²SCAN": 0.0, "HSE06": 0.0, "DD-RSH-CAM": 0.0}, {"member": "Sn", "r²SCAN": 1.0, "HSE06": 1.0, "DD-RSH-CAM": 1.0}, {"member": "Sb", "r²SCAN": 1.0, "HSE06": 1.0, "DD-RSH-CAM": 1.0}, {"member": "Ba", "r²SCAN": -1.0, "HSE06": -1.0, "DD-RSH-CAM": -1.0}, {"member": "La", "r²SCAN": 0.0, "HSE06": 0.0, "DD-RSH-CAM": 0.0}, {"member": "Ce", "r²SCAN": 0.0, "HSE06": 0.0, "DD-RSH-CAM": 0.0}, {"member": "Gd", "note": "Its 4f electrons are held in the core.", "r²SCAN": 0.0, "HSE06": 0.0, "DD-RSH-CAM": 0.0}, {"member": "Er", "note": "Its 4f electrons are held in the core.", "r²SCAN": 0.0, "HSE06": 0.0, "DD-RSH-CAM": 0.0}, {"member": "Hf", "r²SCAN": 1.0, "HSE06": 1.0, "DD-RSH-CAM": 1.0}, {"member": "Ta", "r²SCAN": 0.0, "HSE06": 0.0, "DD-RSH-CAM": 0.0}, {"member": "W", "r²SCAN": 1.0, "HSE06": 1.0, "DD-RSH-CAM": 1.0}, {"member": "Re", "r²SCAN": 0.0, "HSE06": 0.0, "DD-RSH-CAM": 0.0}, {"member": "Pt", "r²SCAN": -1.0, "HSE06": -1.0, "DD-RSH-CAM": -1.0}, {"member": "Au", "note": "It has no larger supercell.", "r²SCAN": -1.0, "HSE06": -2.0, "DD-RSH-CAM": -2.0}, {"member": "Pb", "r²SCAN": 1.0, "HSE06": 1.0, "DD-RSH-CAM": 1.0}, {"member": "Bi", "r²SCAN": 0.0, "HSE06": 1.0, "DD-RSH-CAM": 0.0}], "agreement": {"all methods": {"on_each_member's_sign": {"agree": 27, "disagree": 0, "too_close_to_tell": 18}, "on_each_pair's_order": {"agree": 642, "disagree": 0, "too_close_to_tell": 348}}, "HSE06 against r²SCAN": {"on_each_member's_sign": {"agree": 28, "disagree": 0, "too_close_to_tell": 17}, "on_each_pair's_order": {"agree": 658, "disagree": 0, "too_close_to_tell": 332}, "mean_difference": -0.0889, "mean_absolute_difference_as_percent_of_the_mean_size": 19.4, "mean_absolute_difference_in_changes_between_members_as_percent_of_their_mean_size": 25.4}, "DD-RSH-CAM against r²SCAN": {"on_each_member's_sign": {"agree": 26, "disagree": 0, "too_close_to_tell": 18}, "on_each_pair's_order": {"agree": 626, "disagree": 0, "too_close_to_tell": 320}, "mean_difference": -0.114, "mean_absolute_difference_as_percent_of_the_mean_size": 16.7, "mean_absolute_difference_in_changes_between_members_as_percent_of_their_mean_size": 21.1}}}, {"quantity": "the distance from the guest to its nearest atom at that charge, in Å", "methods_and_checks": ["It is VASP's, in the first supercell, after a search in PBEsol, and wasn't checked against measurement. Each functional relaxes from the last one's structure, and stops once it's predicted to gain under 8 meV more (16 in r²SCAN, after its first step), so distances may be a few hundredths of an Å off its own minimum, or still the last one's."], "members": [{"member": "Li", "r²SCAN": 2.43}, {"member": "Be", "r²SCAN": 2.28}, {"member": "B", "r²SCAN": 2.16}, {"member": "C", "r²SCAN": 2.09}, {"member": "Na", "r²SCAN": 2.61}, {"member": "Mg", "r²SCAN": 2.54}, {"member": "Si", "r²SCAN": 2.39}, {"member": "P", "r²SCAN": 2.43}, {"member": "K", "r²SCAN": 2.85}, {"member": "Ca", "r²SCAN": 2.74}, {"member": "Sc", "r²SCAN": 2.58}, {"member": "Ti", "r²SCAN": 2.52}, {"member": "V", "r²SCAN": 2.47}, {"member": "Cr", "r²SCAN": 2.45}, {"member": "Mn", "note": "It has no larger supercell.", "r²SCAN": 2.5}, {"member": "Fe", "r²SCAN": 2.42}, {"member": "Co", "note": "It has no larger supercell.", "r²SCAN": 2.38}, {"member": "Ni", "r²SCAN": 2.34}, {"member": "Cu", "r²SCAN": 2.39}, {"member": "Zn", "r²SCAN": 2.43}, {"member": "Ge", "r²SCAN": 2.46}, {"member": "Sr", "r²SCAN": 2.85}, {"member": "Y", "r²SCAN": 2.7}, {"member": "Nb", "r²SCAN": 2.56}, {"member": "Mo", "r²SCAN": 2.49}, {"member": "Ru", "r²SCAN": 2.4}, {"member": "Rh", "r²SCAN": 2.42}, {"member": "Pd", "r²SCAN": 2.44}, {"member": "Ag", "r²SCAN": 2.52}, {"member": "Cd", "r²SCAN": 2.59}, {"member": "In", "r²SCAN": 2.6}, {"member": "Sn", "r²SCAN": 2.6}, {"member": "Sb", "r²SCAN": 2.68}, {"member": "Ba", "r²SCAN": 2.99}, {"member": "La", "r²SCAN": 2.83}, {"member": "Ce", "r²SCAN": 2.76}, {"member": "Gd", "note": "Its 4f electrons are held in the core.", "r²SCAN": 2.72}, {"member": "Er", "note": "Its 4f electrons are held in the core.", "r²SCAN": 2.68}, {"member": "Hf", "r²SCAN": 2.56}, {"member": "Ta", "r²SCAN": 2.54}, {"member": "W", "r²SCAN": 2.47}, {"member": "Re", "r²SCAN": 2.41}, {"member": "Pt", "r²SCAN": 2.42}, {"member": "Au", "note": "It has no larger supercell.", "r²SCAN": 2.51}, {"member": "Pb", "r²SCAN": 2.66}, {"member": "Bi", "r²SCAN": 2.78}]}]}